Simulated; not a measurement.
{"subject": "Diffusion of S along the coincidence interface of Ir(111) with Si-terminated 3C-SiC(111)", "series": ["Solutes and the host's own atoms diffusing along the coincidence interface of Ir(111) with Si-terminated 3C-SiC(111), in which the moving element changes", "Diffusion of S along interfaces of Ir (fcc), in which the liner or cap changes"], "method": "Plane-wave PAW r²SCAN, at a cutoff of 570 eV, with no spin–orbit coupling, zero-point energy, tunnelling or entropy. The periodic cell has 144 sites and one defect, 9.4 Å from its images. Its size is fixed, as are the atoms at its second interface, 13.2 Å away through the Ir and 10.3 Å on the other side. The perfect crystal's cell has 108 sites, and meshes that are about as dense. A learned potential proposed the defect's forms and the hops between them, some of several atoms at once, from 4.5 Å into the Ir, where heights are negative, to 1.0 Å beyond the interface. The guest wasn't tried on the sites of the SiC or inside that, where it may lie lower. An optimiser of ours then relaxed on r²SCAN's forces the forms that might be lowest, and the forms and saddles of the lowest routes, aiming at 0.03 eV/Å, on 6 k-points and with a Gaussian smearing of 0.25 eV. Those runs had no spin. It passed by those of the host's hops that the potential, corrected by the case's DFT results, put about 0.3 eV or more under their route's top. For some lesser hop it found only a path that stays under the route's top, and no saddle. Hops in which atoms pass from site to site in a ring round the cell were left out. Each relaxed hop was traced from end to end, in steps that move no atom by more than about 1 Å, so a short one may have no points but its ends and its top. No frequencies were calculated. Each energy is a single point on 31 k-points, with a search for lower electronic states, extrapolated from a smearing of 0.15 eV. There the program solves a few k-points and interpolates to the rest, and the search's trials take a coarser mesh. The other methods are such single points on r²SCAN's deciding structures, on 31 k-points, scaled to their own volume of Ir: PBEsol (390 eV, lengths × 0.9959) and RPBE (390 eV, lengths × 1.011). Lengths, charges and moments are r²SCAN's. A route is a chain of hops that carries S on without end, at least partly along the named direction, and its migration barrier is its highest point over that defect's lowest form. A guest and its vacancy or extra atom travel together, within about half the cell's width, so routes on which they part are left out. Each activation energy counts from the lowest state in its own cell, so where the interface binds the mover it can have a higher one than the crystal and still carry more. An activation energy adds the cost of forming that defect from the lowest state of S in the same cell, with the host's atoms taken from or given to the perfect crystal.", "known_errors": "In random cases without a gap, a second search, twice as hard and on another potential, changed the easiest direction's value by 0.03 eV on average (2% of the mean value), and by over 0.1 eV in 4 of 32, and the other direction's by 0.02 eV on average (1% of the mean value), and by over 0.1 eV in 3 of 32. In tests, mostly of metals' grain boundaries, a new search in a cell of about twice the area changed the easiest direction's value by 0.15 eV on average (8% of the mean value), and by over 0.1 eV in 7 of 12, and the other direction's by 0.13 eV on average (6% of the mean value), and by over 0.1 eV in 3 of 11. One ordered boundary or interface at 0 K isn't a real one, which is more disordered and has many routes.", "lab_check": "This sort missed its lab check, of activation energies along wires' interfaces. Differences between liners or caps were off by 0.39 eV, or 128% of their measured size. Real liners and caps are often amorphous, and ours are crystals.", "clean_interface": {"method": "r²SCAN", "surface_cells_of_wire_and_partner": [4, 3], "angle_between_their_shortest_lattice_vectors_deg": 30.0, "wire_strain_percent": 0, "partner_principal_strains_percent": [1.9, 1.9], "wire_thickness_A": 13.2, "partner_thickness_A": 10.3, "wire_atoms_in_a_full_layer": 12, "wire_atoms_added_at_the_interface": 0, "wires_outer_layers": [{"atoms": 12, "spacing_from_the_partners_first_layer_A": 2.29}], "pairs_across_the_interface": {"Ir-C": {"shortest_A": 2.82}, "Ir-Si": {"shortest_A": 2.41, "within_3.02_A": {"pairs_per_nm2": 23.4, "mean_A": 2.69}}}, "work_of_separation_J_m2": 4.42, "work_of_parting_one_layer_within_the_wire_J_m2": 4.22, "found_by": "learned potentials' searches over translations and the number of the wire's atoms, with the lowest forms relaxed in r²SCAN. The orientation and termination were chosen, and the interface was kept sharp."}, "in_the_perfect_crystal": [{"defect": "S on a site", "searched": {"PET-MAD": {"starts": 5, "forms": 2}, "r²SCAN": {"forms": 2}}, "forms": [{"form": "A", "S": {"neighbours_A": {"Ir": [2.34, 2.34, 2.35, 2.35]}, "next_atom_beyond_those_A": 2.83, "Voronoi_volume_A3": 14.2, "from_the_nearest_Ir_site_A": 0.62, "Bader_charge_e": -0.19}, "over_the_lowest_form_eV": {"r²SCAN": 0.0}}, {"form": "B", "S": {"neighbours_A": {"Ir": [2.3, 2.31, 2.31]}, "next_atom_beyond_those_A": 2.79, "Voronoi_volume_A3": 14.3, "from_the_nearest_Ir_site_A": 0.58, "Bader_charge_e": -0.17}, "over_the_lowest_form_eV": {"r²SCAN": 0.07}}], "lowest_form_over_the_lowest_state_of_S_here_eV": {"r²SCAN": 0.0, "PBEsol": 0.0, "RPBE": 0.0}}, {"defect": "S in place of Ir, with one Ir vacancy", "searched": {"PET-MAD": {"starts": 20, "forms": 9, "paths": 128}, "r²SCAN": {"forms": 2, "paths": 5, "further_tops_looked_at": 1}}, "forms": [{"form": "A", "S": {"neighbours_A": {"Ir": [2.35, 2.35, 2.35, 2.35]}, "next_atom_beyond_those_A": 2.92, "Voronoi_volume_A3": 16.8, "from_the_nearest_Ir_site_A": 0.96, "Bader_charge_e": -0.24}, "emptiest_Ir_site_before_it_was_emptied": {"neighbours_A": {"Ir": [2.72, 2.72, 2.72, 2.72, 2.72, 2.72, 2.72, 2.72, 2.72, 2.72, 2.72, 2.72]}, "next_atom_beyond_those_A": 3.84, "Voronoi_volume_A3": 14.2}, "nearest_atom_to_that_site_now_A": 1.76, "S_to_that_A": 1.76, "over_the_lowest_form_eV": {"r²SCAN": 0.0}}, {"form": "B", "S": {"neighbours_A": {"Ir": [2.27, 2.27, 2.5, 2.5]}, "next_atom_beyond_those_A": 2.82, "Voronoi_volume_A3": 15.8, "from_the_nearest_Ir_site_A": 0.6, "Bader_charge_e": -0.19}, "emptiest_Ir_site_before_it_was_emptied": {"neighbours_A": {"Ir": [2.72, 2.72, 2.72, 2.72, 2.72, 2.72, 2.72, 2.72, 2.72, 2.72, 2.72, 2.72]}, "next_atom_beyond_those_A": 3.84, "Voronoi_volume_A3": 14.2}, "nearest_atom_to_that_site_now_A": 2.52, "S_to_that_A": 2.52, "over_the_lowest_form_eV": {"r²SCAN": 0.45}}], "lowest_form_over_the_lowest_state_of_S_here_eV": {"r²SCAN": 0.74, "PBEsol": 1.05, "RPBE": 0.8}, "main_hops": [{"hop": 1, "between_forms": ["B", "A"], "atoms_that_move_A": [["Ir", 2.68]], "Ir_at_the_top": {"neighbours_A": {"S": [2.28], "Ir": [2.53, 2.57, 2.59, 2.8, 2.84, 2.86]}, "next_atom_beyond_those_A": 3.28, "Voronoi_volume_A3": 17.6, "Bader_charge_e": 0.11}, "top_over_its_two_ends_eV": {"r²SCAN": [1.52, 1.97]}, "top_over_the_lowest_form_eV": {"r²SCAN": 1.97}}], "lowest_route_in_any_direction": {"hops_in_a_repeat": 7, "repeat_A": 2.72, "highest_hop": 1, "migration_barrier_eV": {"r²SCAN": 1.97, "PBEsol": 1.97, "RPBE": 1.83}}}, {"defect": "S as an interstitial, or on a site beside an interstitial Ir atom", "not_calculated": "The learned potential put this defect's forms, and any routes that it found, over 1 eV above another's."}], "at_the_interface": [{"defect": "S on a site", "searched": {"PET-MAD": {"starts": 20, "forms": 6}, "r²SCAN": {"forms": 2}}, "forms": [{"form": "A", "S": {"height_A": -0.7, "neighbours_A": {"Si": [2.14], "Ir": [2.26, 2.48, 2.52]}, "next_atom_beyond_those_A": 2.92, "Voronoi_volume_A3": 15.6, "from_the_nearest_Ir_site_A": 0.72, "Bader_charge_e": -0.75}, "over_the_lowest_form_eV": {"r²SCAN": 0.0}}, {"form": "B", "S": {"height_A": -1.31, "neighbours_A": {"Ir": [2.28, 2.3, 2.36, 2.41]}, "next_atom_beyond_those_A": 2.74, "Voronoi_volume_A3": 14.8, "from_the_nearest_Ir_site_A": 0.63, "Bader_charge_e": -0.25}, "over_the_lowest_form_eV": {"r²SCAN": 0.06}}], "lowest_form_over_the_lowest_state_of_S_here_eV": {"r²SCAN": 0.0, "PBEsol": 0.0, "RPBE": 0.0}}, {"defect": "S in place of Ir, with one Ir vacancy", "searched": {"PET-MAD": {"starts": 96, "forms": 89, "paths": 667}, "r²SCAN": {"forms": 13, "paths": 15, "further_tops_looked_at": 17}}, "forms": [{"form": "A", "S": {"height_A": -0.81, "neighbours_A": {"Si": [2.15], "Ir": [2.42, 2.44, 2.71]}, "next_atom_beyond_those_A": 3.17, "Voronoi_volume_A3": 18.6, "from_the_nearest_Ir_site_A": 0.93, "Bader_charge_e": -0.84}, "emptiest_Ir_site_before_it_was_emptied": {"height_A": -1.15, "neighbours_A": {"Ir": [2.67, 2.67, 2.67, 2.7, 2.7, 2.7, 2.77, 2.77, 2.77], "C": [2.82], "Si": [2.97, 2.97, 2.97]}, "next_atom_beyond_those_A": 3.84, "Voronoi_volume_A3": 14.8}, "nearest_atom_to_that_site_now_A": 1.83, "S_to_that_A": 1.83, "over_the_lowest_form_eV": {"r²SCAN": 0.0}}, {"form": "B", "S": {"height_A": -1.26, "neighbours_A": {"Ir": [2.25, 2.26, 2.28]}, "next_atom_beyond_those_A": 2.85, "Voronoi_volume_A3": 17.4, "from_the_nearest_Ir_site_A": 1.06, "Bader_charge_e": -0.28}, "emptiest_Ir_site_before_it_was_emptied": {"height_A": -1.15, "neighbours_A": {"Ir": [2.67, 2.67, 2.67, 2.7, 2.7, 2.7, 2.77, 2.77, 2.77], "C": [2.82], "Si": [2.97, 2.97, 2.97]}, "next_atom_beyond_those_A": 3.84, "Voronoi_volume_A3": 14.8}, "nearest_atom_to_that_site_now_A": 1.72, "S_to_that_A": 1.72, "over_the_lowest_form_eV": {"r²SCAN": 0.38}}, {"form": "C", "S": {"height_A": -1.24, "neighbours_A": {"Ir": [2.25, 2.26, 2.3, 2.45]}, "next_atom_beyond_those_A": 2.76, "Voronoi_volume_A3": 16.0, "from_the_nearest_Ir_site_A": 0.96, "Bader_charge_e": -0.33}, "emptiest_Ir_site_before_it_was_emptied": {"height_A": -1.14, "neighbours_A": {"Si": [2.41], "Ir": [2.67, 2.69, 2.72, 2.72, 2.72, 2.72, 2.73, 2.74, 2.77]}, "next_atom_beyond_those_A": 3.35, "Voronoi_volume_A3": 14.8}, "nearest_atom_to_that_site_now_A": 1.98, "S_to_that_A": 1.98, "host_atoms_well_off_their_sites": 1, "over_the_lowest_form_eV": {"r²SCAN": 1.03}}, {"form": "D", "S": {"height_A": -1.43, "neighbours_A": {"Ir": [2.31, 2.32, 2.37, 2.38, 2.38]}, "next_atom_beyond_those_A": 2.87, "Voronoi_volume_A3": 14.5, "from_the_nearest_Ir_site_A": 0.55, "Bader_charge_e": -0.29}, "emptiest_Ir_site_before_it_was_emptied": {"height_A": -1.14, "neighbours_A": {"Si": [2.41], "Ir": [2.67, 2.69, 2.72, 2.72, 2.72, 2.72, 2.73, 2.74, 2.77]}, "next_atom_beyond_those_A": 3.35, "Voronoi_volume_A3": 14.8}, "nearest_atom_to_that_site_now_A": 2.17, "S_to_that_A": 2.74, "over_the_lowest_form_eV": {"r²SCAN": 1.38}}], "lowest_form_over_the_lowest_state_of_S_here_eV": {"r²SCAN": 0.37, "PBEsol": 0.64, "RPBE": 0.42}, "main_hops": [{"hop": 1, "between_forms": ["one that isn't listed", "one that isn't listed"], "atoms_that_move_A": [["Ir", 2.9], ["S", 1.06]], "S_at_the_top": {"height_A": -0.8, "neighbours_A": {"Si": [2.2], "Ir": [2.37, 2.45, 2.52, 2.62]}, "next_atom_beyond_those_A": 2.88, "Voronoi_volume_A3": 14.7, "Bader_charge_e": -0.73}, "top_over_the_lowest_form_eV": {"r²SCAN": 2.04}}, {"hop": 2, "between_forms": ["B", "C"], "atoms_that_move_A": [["S", 2.07], ["Ir", 1.97]], "S_at_the_top": {"height_A": -1.32, "neighbours_A": {"Ir": [2.28, 2.28, 2.31, 2.33, 2.44]}, "next_atom_beyond_those_A": 2.79, "Voronoi_volume_A3": 13.4, "Bader_charge_e": -0.29}, "top_over_its_two_ends_eV": {"r²SCAN": [1.68, 1.03]}, "top_over_the_lowest_form_eV": {"r²SCAN": 2.06}}, {"hop": 3, "between_forms": ["D", "B"], "atoms_that_move_A": [["Ir", 2.06]], "Ir_at_the_top": {"height_A": -1.13, "neighbours_A": {"S": [2.32], "Si": [2.38], "Ir": [2.47, 2.59]}, "next_atom_beyond_those_A": 2.86, "Voronoi_volume_A3": 17.6, "Bader_charge_e": -0.41}, "top_over_its_two_ends_eV": {"r²SCAN": [0.71, 1.72]}, "top_over_the_lowest_form_eV": {"r²SCAN": 2.1}}, {"hop": 4, "between_forms": ["one that isn't listed", "one that isn't listed"], "atoms_that_move_A": [["Ir", 2.72]], "Ir_at_the_top": {"height_A": -2.87, "neighbours_A": {"S": [2.32], "Ir": [2.53, 2.56, 2.6, 2.73, 2.77, 2.9]}, "next_atom_beyond_those_A": 3.15, "Voronoi_volume_A3": 17.0, "Bader_charge_e": 0.11}, "top_over_the_lowest_form_eV": {"r²SCAN": 2.11}}], "lowest_route_along_[-101]": {"hops_in_a_repeat": 15, "repeat_A": {"[-101]": 2.72, "[1-21]": 4.71}, "highest_hop": 4, "migration_barrier_eV": {"r²SCAN": 2.11, "PBEsol": 2.44, "RPBE": 1.99}}, "lowest_route_along_[1-21]": {"hops_in_a_repeat": 15, "repeat_A": {"[-101]": 2.72, "[1-21]": 4.71}, "highest_hop": 4, "migration_barrier_eV": {"r²SCAN": 2.11, "PBEsol": 2.44, "RPBE": 1.99}}}, {"defect": "S as an interstitial, or on a site beside an interstitial Ir atom", "searched": {"PET-MAD": {"starts": 146, "forms": 43, "paths": 638}, "r²SCAN": {"forms": 4, "paths": 2}}, "forms": [{"form": "A", "S": {"height_A": -2.37, "neighbours_A": {"Ir": [2.08, 2.12, 2.12, 2.12]}, "next_atom_beyond_those_A": 2.98, "Voronoi_volume_A3": 12.1, "from_the_nearest_Ir_site_A": 1.22, "Bader_charge_e": -0.16}, "host_atoms_well_off_their_sites": 1, "over_the_lowest_form_eV": {"r²SCAN": 0.0}}, {"form": "B", "S": {"height_A": -2.1, "neighbours_A": {"Ir": [2.17, 2.17, 2.17, 2.21, 2.21, 2.21]}, "next_atom_beyond_those_A": 3.26, "Voronoi_volume_A3": 10.5, "from_the_nearest_Ir_site_A": 1.84, "Bader_charge_e": -0.21}, "over_the_lowest_form_eV": {"r²SCAN": 0.36}}, {"form": "C", "S": {"height_A": -1.41, "neighbours_A": {"Ir": [2.09, 2.1, 2.14, 2.17]}, "next_atom_beyond_those_A": 2.95, "Voronoi_volume_A3": 12.9, "from_the_nearest_Ir_site_A": 1.56, "Bader_charge_e": -0.18}, "over_the_lowest_form_eV": {"r²SCAN": 0.66}}], "lowest_form_over_the_lowest_state_of_S_here_eV": {"r²SCAN": 1.52, "PBEsol": 1.61, "RPBE": 1.46}, "main_hops": [{"hop": 1, "between_forms": ["C", "B"], "atoms_that_move_A": [["S", 1.74]], "S_at_the_top": {"height_A": -1.45, "neighbours_A": {"Ir": [2.06, 2.09, 2.17, 2.37, 2.38]}, "next_atom_beyond_those_A": 2.95, "Voronoi_volume_A3": 12.3, "Bader_charge_e": -0.21}, "top_over_its_two_ends_eV": {"r²SCAN": [0.87, 1.18]}, "top_over_the_lowest_form_eV": {"r²SCAN": 1.53}}], "lowest_route_along_[-101]": {"hops_in_a_repeat": 4, "repeat_A": {"[-101]": 2.72, "[1-21]": 4.71}, "highest_hop": 1, "migration_barrier_eV": {"r²SCAN": 1.53, "PBEsol": 1.78, "RPBE": 1.44}}, "lowest_route_along_[1-21]": {"hops_in_a_repeat": 4, "repeat_A": {"[-101]": 2.72, "[1-21]": 4.71}, "highest_hop": 1, "migration_barrier_eV": {"r²SCAN": 1.53, "PBEsol": 1.78, "RPBE": 1.44}}}], "result": {"in the perfect crystal": {"carried_in_r²SCAN_by": "S in place of Ir, with one Ir vacancy", "activation_energy_eV": {"r²SCAN": 2.72, "PBEsol": 3.02, "RPBE": 2.62}}, "along [-101]": {"carried_in_r²SCAN_by": "S in place of Ir, with one Ir vacancy", "activation_energy_eV": {"r²SCAN": 2.48, "PBEsol": 3.08, "RPBE": 2.41}}, "along [1-21]": {"carried_in_r²SCAN_by": "S in place of Ir, with one Ir vacancy", "activation_energy_eV": {"r²SCAN": 2.48, "PBEsol": 3.08, "RPBE": 2.41}}, "segregation_energy_eV_negative_if_bound": {"r²SCAN": -1.23, "PBEsol": -1.03, "RPBE": -1.08}, "easiest_top_over_the_lowest_state_in_the_perfect_crystal_eV": {"r²SCAN": 1.25, "PBEsol": 2.05, "RPBE": 1.33}, "easiest_direction_less_the_perfect_crystal_eV": {"r²SCAN": -0.23, "PBEsol": 0.06, "RPBE": -0.21}, "agreement": "The methods disagree on the sign. In r²SCAN and RPBE the activation energy is lower along the interface. In PBEsol the activation energy is higher along the interface. They span 0.29 eV, or 126% of the largest.", "with_the_segregation_energy_counted": {"about": "That difference plus the segregation energy is the change in the activation energy of the flux of S, while it's dilute and in equilibrium with the perfect crystal. A strongly bound one soon fills its sites, and then gains less.", "easiest_direction_less_the_perfect_crystal_eV": {"r²SCAN": -1.46, "PBEsol": -0.96, "RPBE": -1.29}, "agreement": "The methods agree on the sign. In r²SCAN, PBEsol and RPBE that flux has a lower activation energy along the interface. They span 0.50 eV, or 34% of the largest."}, "log10_rates": {"about": "The common logarithm of (kT/h) exp(−E/kT), per second, with that activation energy as E. The prefactor is assumed, and entropies and correlation are left out, so it may be off by a few powers of ten.", "at_100_C": {"easiest direction": {"r²SCAN": -20.6, "PBEsol": -28.7, "RPBE": -19.7, "spread": 9.0}, "perfect crystal": {"r²SCAN": -23.8, "PBEsol": -27.9, "RPBE": -22.5, "spread": 5.4}}, "at_400_C": {"easiest direction": {"r²SCAN": -5.4, "PBEsol": -9.9, "RPBE": -4.9, "spread": 5.0}, "perfect crystal": {"r²SCAN": -7.2, "PBEsol": -9.5, "RPBE": -6.5, "spread": 3.0}}}}, "structures": {"of": "S in place of Ir, with one Ir vacancy, at the interface, relaxed in r²SCAN", "cell_A": [[8.1561, 4.7089, 0.0], [-8.1561, 4.7089, 0.0], [0.0, 0.0, 23.4848]], "interface_at_z_A": 11.74, "symbols": "Si Si Si C C C Si Si Si C C C Si Si Si C C C Ir Ir Ir Ir Ir Ir Ir Ir Ir Ir Ir Ir Si Si Si C C C Si Si Si C C C Si Si Si C C C Si Si Si C C C Si Si Si C C C Si Si Si C C C Si Si Si C C C Si Si Si C C C Si Si Si C C C Ir Ir Ir Ir Ir Ir Ir Ir Ir Ir Ir Ir Ir Ir Ir Ir Ir Ir Ir Ir Ir Ir Ir Ir Ir Ir Ir Ir Ir Ir Ir Ir Ir Ir Ir Ir Ir Ir Ir Ir Ir Ir Ir Ir Ir Ir Ir Ir Ir Ir Ir Ir Ir Ir Ir Ir Ir Ir S", "lowest_form_A": [[2.73, 1.57, 20.45], [-2.7, 4.69, 20.45], [-0.01, 3.13, 20.45], [-1.8, 3.13, 20.97], [0.91, 1.56, 21.09], [0.91, 4.7, 21.06], [0.01, 6.28, 20.45], [-5.42, 9.4, 20.45], [-2.72, 7.84, 20.45], [-4.52, 7.84, 20.97], [-1.8, 6.27, 21.09], [-1.8, 9.41, 21.06], [5.45, 6.28, 20.45], [0.02, 9.4, 20.45], [2.71, 7.84, 20.45], [0.91, 7.84, 20.97], [3.63, 6.27, 21.09], [3.63, 9.41, 21.06], [0.9, 3.14, 23.01], [2.29, 0.78, 23.01], [4.99, 0.76, 23.01], [-1.8, 3.13, 23.06], [-1.82, 7.85, 23.01], [-0.43, 5.49, 23.01], [2.27, 5.46, 23.01], [-4.52, 7.84, 23.06], [3.62, 7.85, 23.01], [5.01, 5.49, 23.01], [7.7, 5.46, 23.01], [0.91, 7.84, 23.06], [2.79, 1.53, 12.86], [2.69, 4.6, 12.86], [0.01, 3.1, 13.08], [-1.79, 3.11, 13.59], [0.94, 1.5, 13.5], [0.91, 4.67, 13.59], [0.92, 4.68, 15.45], [-1.81, 3.11, 15.45], [0.93, 1.52, 15.42], [-0.89, 1.54, 16.05], [-0.9, 4.69, 16.05], [1.82, 3.1, 16.05], [1.82, 3.11, 17.94], [-0.89, 1.55, 17.94], [-0.9, 4.7, 17.94], [-2.72, 4.7, 18.55], [0.02, 3.12, 18.55], [2.72, 1.54, 18.55], [0.08, 6.25, 12.87], [-0.01, 9.33, 12.87], [-2.75, 7.9, 12.88], [-4.52, 7.81, 13.58], [-1.8, 6.25, 13.4], [-1.8, 9.39, 13.59], [-1.8, 9.39, 15.45], [-4.52, 7.82, 15.44], [-1.8, 6.26, 15.39], [-3.61, 6.26, 16.04], [-3.62, 9.4, 16.04], [-0.9, 7.81, 16.04], [-0.9, 7.82, 17.94], [-3.61, 6.26, 17.93], [-3.62, 9.4, 17.93], [-5.43, 9.41, 18.55], [-2.7, 7.83, 18.55], [0.01, 6.25, 18.55], [5.53, 6.25, 12.87], [5.41, 9.33, 12.88], [2.69, 7.89, 12.88], [0.92, 7.81, 13.59], [3.64, 6.25, 13.4], [3.64, 9.38, 13.59], [3.64, 9.39, 15.45], [0.92, 7.82, 15.44], [3.64, 6.25, 15.38], [1.83, 6.25, 16.04], [1.82, 9.38, 16.07], [4.54, 7.81, 16.05], [4.54, 7.82, 17.94], [1.83, 6.26, 17.94], [1.82, 9.4, 17.95], [0.0, 9.41, 18.55], [2.74, 7.83, 18.56], [5.44, 6.25, 18.56], [2.26, 2.34, 1.74], [0.91, 4.7, 1.68], [-1.81, 4.72, 1.75], [-0.44, 2.35, 1.75], [3.64, 1.56, 3.94], [2.26, 3.93, 3.93], [-0.45, 3.93, 3.94], [0.91, 1.57, 3.97], [4.98, 0.8, 6.16], [-1.81, 3.15, 6.19], [0.92, 3.15, 6.16], [2.26, 0.78, 6.16], [-1.8, 4.73, 8.4], [-0.43, 2.38, 8.36], [2.25, 2.35, 8.38], [0.9, 4.73, 8.36], [3.54, 1.56, 10.57], [2.25, 3.93, 10.56], [-0.46, 7.05, 1.74], [-1.81, 9.41, 1.68], [-4.53, 9.43, 1.74], [-3.16, 7.06, 1.75], [0.91, 6.29, 3.95], [-0.45, 8.64, 3.95], [-3.18, 8.63, 3.95], [-1.81, 6.28, 3.96], [2.27, 5.5, 6.16], [-4.52, 7.86, 6.19], [-1.79, 7.85, 6.15], [-0.46, 5.49, 6.16], [-4.53, 9.44, 8.38], [-3.17, 7.08, 8.39], [-0.46, 7.06, 8.39], [-1.78, 9.43, 8.38], [-3.16, 8.63, 10.6], [-1.84, 6.34, 10.58], [0.84, 6.32, 10.58], [-0.4, 8.71, 10.58], [4.98, 7.05, 1.75], [3.63, 9.41, 1.68], [0.9, 9.43, 1.75], [2.28, 7.06, 1.74], [6.35, 6.28, 3.93], [4.99, 8.63, 3.95], [2.27, 8.64, 3.93], [3.62, 6.28, 3.98], [7.7, 5.51, 6.17], [0.92, 7.85, 6.19], [3.64, 7.86, 6.16], [5.0, 5.5, 6.16], [0.91, 9.45, 8.41], [2.29, 7.06, 8.38], [5.0, 7.1, 8.41], [3.61, 9.45, 8.38], [2.31, 8.57, 10.59], [3.62, 6.26, 10.6], [6.31, 6.27, 10.58], [5.01, 8.72, 10.58], [0.0, 3.11, 10.93]], "top_of_the_easiest_route_A": [[2.73, 1.57, 20.45], [-2.7, 4.69, 20.45], [-0.01, 3.13, 20.45], [-1.8, 3.13, 20.97], [0.91, 1.56, 21.09], [0.91, 4.7, 21.06], [0.01, 6.28, 20.45], [-5.42, 9.4, 20.45], [-2.72, 7.84, 20.45], [-4.52, 7.84, 20.97], [-1.8, 6.27, 21.09], [-1.8, 9.41, 21.06], [5.45, 6.28, 20.45], [0.02, 9.4, 20.45], [2.71, 7.84, 20.45], [0.91, 7.84, 20.97], [3.63, 6.27, 21.09], [3.63, 9.41, 21.06], [0.9, 3.14, 23.01], [2.29, 0.78, 23.01], [4.99, 0.76, 23.01], [-1.8, 3.13, 23.06], [-1.82, 7.85, 23.01], [-0.43, 5.49, 23.01], [2.27, 5.46, 23.01], [-4.52, 7.84, 23.06], [3.62, 7.85, 23.01], [5.01, 5.49, 23.01], [7.7, 5.46, 23.01], [0.91, 7.84, 23.06], [2.81, 1.56, 12.86], [2.71, 4.63, 12.88], [-0.0, 3.17, 13.06], [-1.8, 3.14, 13.55], [0.93, 1.56, 13.44], [0.92, 4.71, 13.6], [0.92, 4.71, 15.46], [-1.8, 3.13, 15.44], [0.92, 1.55, 15.41], [-0.89, 1.56, 16.05], [-0.9, 4.7, 16.04], [1.82, 3.12, 16.05], [1.82, 3.12, 17.94], [-0.89, 1.56, 17.94], [-0.9, 4.7, 17.94], [-2.72, 4.71, 18.55], [0.02, 3.13, 18.55], [2.72, 1.55, 18.55], [0.07, 6.3, 12.9], [-0.03, 9.35, 12.88], [-2.74, 7.9, 12.88], [-4.51, 7.83, 13.59], [-1.8, 6.27, 13.42], [-1.8, 9.4, 13.6], [-1.8, 9.4, 15.45], [-4.52, 7.84, 15.44], [-1.8, 6.27, 15.38], [-3.61, 6.27, 16.05], [-3.62, 9.41, 16.05], [-0.9, 7.83, 16.05], [-0.9, 7.83, 17.94], [-3.61, 6.27, 17.93], [-3.62, 9.41, 17.94], [-5.43, 9.42, 18.55], [-2.7, 7.84, 18.55], [0.01, 6.26, 18.55], [5.52, 6.25, 12.88], [5.4, 9.36, 12.81], [2.69, 7.9, 12.87], [0.92, 7.85, 13.59], [3.64, 6.27, 13.41], [3.64, 9.4, 13.57], [3.64, 9.41, 15.43], [0.92, 7.84, 15.45], [3.64, 6.27, 15.39], [1.83, 6.27, 16.05], [1.82, 9.41, 16.05], [4.54, 7.83, 16.04], [4.54, 7.83, 17.93], [1.83, 6.27, 17.94], [1.82, 9.41, 17.94], [0.0, 9.42, 18.55], [2.74, 7.84, 18.55], [5.44, 6.26, 18.55], [2.27, 2.33, 1.75], [0.91, 4.7, 1.67], [-1.81, 4.71, 1.75], [-0.44, 2.34, 1.74], [3.63, 1.56, 3.94], [2.26, 3.92, 3.94], [-0.46, 3.91, 3.94], [0.9, 1.56, 3.96], [5.0, 0.77, 6.18], [-1.78, 3.14, 6.29], [0.89, 3.13, 6.17], [2.26, 0.78, 6.16], [-0.79, 3.03, 8.88], [2.24, 2.34, 8.34], [0.96, 4.76, 8.28], [0.87, 1.56, 10.46], [3.59, 1.52, 10.58], [2.34, 3.93, 10.6], [-0.46, 7.05, 1.75], [-1.81, 9.41, 1.68], [-4.54, 9.42, 1.75], [-3.16, 7.05, 1.74], [0.91, 6.26, 3.94], [-0.45, 8.62, 3.94], [-3.16, 8.62, 3.93], [-1.81, 6.26, 3.96], [2.28, 5.5, 6.14], [-4.53, 7.84, 6.18], [-1.79, 7.82, 6.15], [-0.47, 5.46, 6.17], [-4.5, 9.44, 8.35], [-3.18, 7.03, 8.35], [-0.5, 7.02, 8.37], [-1.77, 9.41, 8.34], [-3.13, 8.56, 10.6], [-1.88, 6.29, 10.46], [0.76, 6.22, 10.59], [-0.4, 8.68, 10.58], [4.98, 7.04, 1.73], [3.63, 9.4, 1.68], [0.91, 9.42, 1.74], [2.27, 7.05, 1.76], [6.35, 6.27, 3.94], [4.99, 8.62, 3.95], [2.27, 8.63, 3.93], [3.64, 6.27, 3.97], [7.7, 5.49, 6.17], [0.92, 7.83, 6.18], [3.66, 7.86, 6.17], [5.02, 5.48, 6.16], [0.91, 9.4, 8.34], [2.27, 7.05, 8.38], [4.95, 7.05, 8.38], [3.64, 9.43, 8.35], [2.3, 8.55, 10.59], [3.6, 6.24, 10.58], [6.21, 6.18, 10.61], [5.14, 8.7, 10.46], [0.1, 3.84, 10.86]]}, "run_times": ["search for forms and paths on the learned potential PET-MAD, 30 runs (107 to 145 atoms): 2 to 1,494 s each on 8 vCPUs (AMD EPYC, Intel Xeon).", "search for forms and paths on the learned potential PET-MAD, 2 runs (143 to 145 atoms): 2,420 to 8,536 s each on 16 vCPUs (AMD EPYC, Intel Xeon).", "force constants on the learned potential PET-MAD, from which DFT's optimiser starts, 14 runs (143 to 145 atoms): 39 to 325 s each on 8 vCPUs (AMD EPYC, Intel Xeon).", "r²SCAN relaxations of forms, paths and saddles in the DFT code, 21 runs (143 to 145 atoms): 12 to 168 s each on one H100.", "r²SCAN single point, with a search for lower electronic states, in the DFT code, 16 runs (108 to 145 atoms): 40 to 74 s each on one H100.", "PBEsol stresses of the perfect crystal, for its lattice, in the DFT code (1 atoms): 5 s on 16 vCPUs (AMD EPYC).", "PBEsol single point, with a search for lower electronic states, in the DFT code, 10 runs (107 to 145 atoms): 20 to 33 s each on one H100.", "RPBE stresses of the perfect crystal, for its lattice, in the DFT code (1 atoms): 5 s on 16 vCPUs (AMD EPYC).", "RPBE single point, with a search for lower electronic states, in the DFT code, 10 runs (107 to 145 atoms): 20 to 30 s each on one H100.", "r²SCAN single point, with a search for lower electronic states, in the DFT code, 2 runs (108 to 144 atoms): 42 to 49 s each on one H200.", "PBEsol single point, with a search for lower electronic states, in the DFT code, 2 runs (108 to 144 atoms): 110 to 323 s each on 16 vCPUs (AMD EPYC).", "RPBE single point, with a search for lower electronic states, in the DFT code, 2 runs (108 to 144 atoms): 113 to 300 s each on 16 vCPUs (AMD EPYC).", "r²SCAN relaxations of forms, paths and saddles in the DFT code, 10 runs (107 to 108 atoms): 375 to 4,251 s each on 8 vCPUs (AMD EPYC, Intel Xeon).", "r²SCAN single point, with a search for lower electronic states, in the DFT code, 3 runs (107 atoms): 384 to 700 s each on 16 vCPUs (AMD EPYC, AMD EPYC 9755)."]}